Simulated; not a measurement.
{"material": "Pm-3m PrMg(110) on R-3 CaPtF₆(01-12)", "family": "metals on semiconductors and insulators", "design": {"substrate": "CaPtF6", "film": "PrMg", "fit": 1}, "method": "Our DFT code. r²SCAN+rVV10 with PAW at 480 eV and a dipole correction, on two stoichiometric slabs that meet at one interface, in vacuum. A metal's slab is about 12 Å thick, and another's about 18 to 22 Å, or less in the densest crystals. The learned potential PET-MAD, with D3, thins the strained film, relaxes each slab's far face, and searches the placings of a few stored endings. It moves a magnetic metal, and some other magnets, only as a whole, and those thin as a usual metal does. For up to three pairs of endings, DFT then relaxes up to 6 Å on each side of the interface, with the rest of the film rigid, and the same atoms of each slab alone. The values are those of the pair with the highest work of separation less the cost of its two cuts, which is the potential's less what the bare slabs gain in DFT. Band edges are the unstrained bulk crystals' in HSE06, plus spin–orbit shifts from r²SCAN in VASP where an element is as heavy as Cu (in a magnet, only with Se, Br, Te or I). They are lined up by the atoms' potentials in each slab's middle, and followed to the interface along any field there. Where a metal's carriers enter r²SCAN's own bands, they are read just behind the relaxed atoms. The crystals were relaxed once beforehand in VASP's r²SCAN+rVV10, and PET-MAD ranked their faces.", "check_against_measurements": {"summary": "The barriers were compared with published measurements on 249 pairs, whatever face was measured and with a pair's two barriers related by its measured gap, and were 0.45 eV off for electrons and 0.53 for holes (root mean square), with the largest misses on wide gaps. Their differences between two substrates under one metal beat predicting none, though for electrons only narrowly without the gaps of over 5 eV, but those between two metals on one substrate didn't: they were 0.44 eV off against 0.38, though 70% of those measured at 0.2 eV or more had the right sign. The works were compared with those of 62 pairs, mostly from liquid drops on ceramics or glass and then raised by 28% (the median by which the solid metals' calculated surface energies exceed their liquids' measured surface tensions), and were 0.76 J/m² too high on average, most of all on nitrides, SiC and diamond, and their differences were worse than predicting none (1.04 against 0.54 J/m²). The dipole is unchecked. Where two metals' barriers were calculated to differ by 0.65 eV or more, the measured difference was typically a third of that, so a ranking of metals is the calculation's, and may not hold in real contacts. The 25 electron barriers that were calculated at 0.6 eV or less, with 1.5 eV or more for holes, were 0.5 eV too low on average. About a fifth of the library was added after this comparison: most of its magnets, ordered alloys and semimetals, every crystal of over 24 atoms, and those with Pr, Nd or a noble gas. Eleven electron barriers with those metals, seven of them Cr's, were then 0.77 eV off, or 0.43 without Cr on BN, which was 2.2 eV too low. Three more were stopped unfinished.", "properties": {"electron barrier": {"bar": "missed, with an error in a change of substrate of 0.63 eV, against a bar of 0.40 and 1.31 for predicting no change", "least_change_taken_as_resolved": "0.65 eV"}, "hole barrier": {"bar": "missed, with an error in a change of substrate of 0.80 eV, against a bar of 0.40 and 1.71 for predicting no change", "least_change_taken_as_resolved": "0.8 eV"}}, "failed": {"a barrier's change between two metals on one substrate": "an error of 0.44 eV, against a bar of 0.40 and 0.38 for predicting no change", "work of separation": "an error in a change of 1.04 J/m², against a bar of 0.45 and 0.54 for predicting no change"}}, "known_limit": "Against measurements of liquid metals on crystals with a gap, this method's works of separation did worse than predicting no change. They are those of ideal, clean faces, and can be many times the measured ones, above all on diamond, SiC and nitrides. Our DFT code often warns that a k-mesh, which is shifted off Γ, lacks the crystal's symmetry. For 107 bulk crystals with that warning, the HSE06 gaps were within 0.1 eV of VASP's. Its effect on the slabs is untested.", "no_result": "In the learned potential PET-MAD the two crystals' atoms mix at once, so the search found no abrupt interface.", "run_times": ["r²SCAN+rVV10 potentials and edges of a bulk crystal in our DFT code (8 atoms): 10 s on 16 vCPUs (Intel Xeon).", "HSE06 band edges of a bulk crystal in our DFT code (8 atoms): 7 s on 16 vCPUs (AMD EPYC)."]}